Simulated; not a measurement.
{"formula": "Rb4PdSbCl12", "space_group": "P4/mmm", "property": "a calculation that gave no result", "of": {"calculation": "magnetocrystalline anisotropy", "settings": {"functional": "r2SCAN", "self-consistent": false}}, "method": {"name": "magnetocrystalline anisotropy, for the crystal as relaxed in r²SCAN+rVV10", "program": "dft"}, "notes": ["The remaining notes are on the crystal's structure and ground state.", "Without a U, r²SCAN+rVV10 can turn an insulating oxide or halide with moments into a metal.", "r²SCAN+rVV10 can give a metal moments that are too large, or that the real one lacks, and can choose the wrong order."], "structure": {"cell": {"a": 7.001, "c": 9.948}, "sites": [["Rb", "4i", 0, 0.5, 0.2405], ["Pd", "1a", 0, 0, 0], ["Sb", "1d", 0.5, 0.5, 0.5], ["Cl", "2g", 0, 0, 0.234], ["Cl", "2h", 0.5, 0.5, 0.2488], ["Cl", "4j", 0.2372, 0.2372, 0], ["Cl", "4k", 0.2488, 0.2488, 0.5]], "relaxed_in": "r²SCAN+rVV10", "starting_structure": "a guess, made by putting other elements into another crystal's structure, and relaxing or resizing it with learned potentials"}, "ground_state": {"method": "r²SCAN+rVV10", "program": "dft", "energy_above_hull_meV_per_atom": 0, "magnetic_order": "ferromagnetic"}, "notes_on_the_results": {"notes": ["The anisotropy is not settled, since the spins' response to spin–orbit coupling could not be solved.", "The remaining notes are on the crystal's structure and ground state.", "The ground state's Fermi level lies about 0.5 eV above a gap of about 1.2 eV, with 1 electron between them for every 18 atoms."]}, "run_times": {"this_calculation": ["r²SCAN single point with force-theorem magnetic anisotropy, stopped by an error (18 atoms, 108 k-points, spin-polarised): 81 s on 16 vCPUs (AMD EPYC)."]}}